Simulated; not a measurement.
{"property": "nucleation of a metal on a surface: a small cluster, flat against heaped", "metal": "Rh", "atoms": 2, "substrate": "hydroxylated α-Al₂O₃(0001), with 15.3 bridging OH per nm²", "series": ["Rh clusters on hydroxylated α-Al₂O₃(0001), with 15.3 bridging OH per nm², by the number of atoms", "Clusters of 2 atoms on hydroxylated α-Al₂O₃(0001), with 15.3 bridging OH per nm², by the metal", "Clusters of 2 Rh atoms, by the substrate"], "slab": "The slab was cut from the bulk crystal, with 4 Al–O₃–Al layers, of which the lowest is held. Each outer Al was replaced by three H. Its back is bare and relaxed. Its cell has 154 atoms.", "method": "Plane-wave PAW DFT, with a dipole correction, a 2×2 k-mesh and 0.03 eV of Gaussian smearing, from which the energies are extrapolated to none. r²SCAN+rVV10 (cutoff 570 eV) chose the structures. PBEsol (510 eV) and rev-vdW-DF2 (510 eV) relaxed those again wherever they give a value, with no wider search. All are on r²SCAN+rVV10's lattice. HSE06+D3(BJ) (510 eV) gives single points on r²SCAN+rVV10's structures. In the DFT code each final energy had a search for lower electronic states with collinear spins, which doesn't try every magnetic order. There is no spin–orbit, zero-point or thermal term, and no vibrations were calculated. The free atom is in each method's lowest state, which needn't be the real atom's.", "search": "The learned potentials PET-MAD-S v1.6.0 and PET-OMat-S v1.0.0 (with D3) and a third one relaxed 350 random, grown and altered starts, and any that split or came within 4.3 Å of its periodic image was dropped. r²SCAN+rVV10 at 450 eV on a 1×1 k-mesh shifted off Γ began to relax 16 of their low structures, and went on with 7, of which 4 had the full settings. A potential also chose some of the relaxations' steps, but every structure here ends on DFT's own forces (at most 0.06 eV/Å, or 0.08 in the other relaxed methods). In PBEsol the lone adatom is a lower one, at another site or spin than the one that is printed, from a separate search for its diffusion in the same cell. The clusters had no such search, so that is left out of the agreement on the binding's sign.", "definitions": "A cluster is heaped if an atom sits on top of others, or stands over 1.2 Å above one and clearly further from the slab, so an upright one counts. Any other is called flat, and can be tilted, puckered or even three-dimensional. Either may be a saddle. One under which a bond of the slab has parted counts apart, as reacted. Reactions, alloying and defects weren't searched for. But for their difference, the energies are of the lower of flat and heaped, and a positive binding is a gain.", "known_errors": "This method missed our own marks against measurements. In r²SCAN+rVV10, dimers' binding on metals had a median error of 47% (0.09 eV; always guessing the measured median gives 34%), too strong in 6 of 14, with the right sign in 10 of 11 changes over 0.1 eV. Lone atoms' binding, nearly all on metals, had a median error of 26% (0.53 eV; always guessing the measured median gives 15%), too strong in 21 of 26, with the right sign in 48 of 62 changes over 0.1 eV. Whether the flat cluster of six is the lower gave the observed wetting in 50 of 59 pairs, and wrongly said 'wets' in 9 and 'does not wet' in 0, while guessing that metals alone are wetted gets 50. No nitride, silica or passivated face was among these. A search of twice the effort from another seed, on 25 random pairs of this sort, ended over 0.1 eV lower for 8 of 129 structures and as much higher for 1 (by at most 1.2 eV, or 11% of that one's binding against free atoms). It found 6 forms that the first hadn't, and missed 3. With a denser mesh (and a metal one layer thicker) or a wider sheet, the binding per atom of 12 clusters of four against free atoms moved by at most 0.09 eV (2%). Heaped less flat moved by at most 0.11 eV (10% of its mean size), but for one case whose new search missed the lowest heap, by 2.0 eV.", "doubts": ["Some of these results are doubtful; see the notes after them."], "energies_eV": {"heaped less flat, for the whole cluster (positive if flat is lower)": {"r²SCAN+rVV10": -0.15, "PBEsol": -0.17, "rev-vdW-DF2": -0.28, "HSE06+D3(BJ)": -0.11}, "binding per atom, against lone adatoms": {"r²SCAN+rVV10": 0.91, "PBEsol": 0.99, "rev-vdW-DF2": 0.99, "HSE06+D3(BJ)": 0.63}, "binding of the last atom, against a lone adatom": {"r²SCAN+rVV10": 1.81, "PBEsol": 1.99, "rev-vdW-DF2": 1.98, "HSE06+D3(BJ)": 1.25}, "energy per atom over the bulk metal": {"r²SCAN+rVV10": 3.77, "PBEsol": 4.09, "rev-vdW-DF2": 3.75}, "binding per atom, against free atoms": {"r²SCAN+rVV10": 2.01, "PBEsol": 2.58, "rev-vdW-DF2": 2.36, "HSE06+D3(BJ)": 1.68}}, "agreement_on_the_sign": {"heaped less flat, for the whole cluster (positive if flat is lower)": "all 4 methods agree", "binding per atom, against lone adatoms": "all 3 methods agree"}, "structures_in_r²SCAN+rVV10": {"surface_cell_ang": [[12.58, 0.0], [-6.29, 10.89]], "flat": {"shape": "a line", "raised_atoms": 0, "distances_between_neighbours_ang": [2.29], "each_atom's_nearest_in_the_slab_ang": ["H 2.18, O 2.31, H 2.41", "O 2.24, H 2.50"], "heights_over_the_clean_slab's_highest_atom_but_H_ang": [2.18, 2.18], "largest_move_of_a_slab_atom_but_H_ang": 0.19, "bader_charge_e": -0.01, "atoms'_Hirshfeld_moments_muB": [1.9, 1.9], "moment_of_the_cell_muB": 4.0, "highest_filled_and_lowest_empty_level_on_the_mesh_from_the_vacuum_eV": [-4.07, -3.2], "binding_within_the_cluster_lifted_off_and_frozen_eV": 2.43, "binding_of_that_frozen_cluster_to_the_slab_eV": 1.45, "distance_to_its_periodic_image_ang": 10.7, "atoms_from_its_middle_ang": ["Rh 0.99 0.57 0.00", "Rh -0.99 -0.57 0.00"], "nearest_slab_atoms_ang": ["H 0.06 2.01 -1.34", "O -1.13 -0.51 -2.23", "O 1.82 -0.07 -2.05", "H 2.43 -0.61 -1.52", "H -0.45 0.19 -2.32", "H -2.41 1.23 -1.34", "H 0.84 -2.13 -1.33", "H -3.62 -0.60 -1.34", "O -0.12 2.12 -2.30", "H -1.46 -3.45 -1.36", "O 2.43 2.58 -2.17"]}, "heaped": {"shape": "a line", "raised_atoms": 1, "distances_between_neighbours_ang": [2.22], "each_atom's_nearest_in_the_slab_ang": ["O 2.14, H 2.41", "H 3.48"], "heights_over_the_clean_slab's_highest_atom_but_H_ang": [2.09, 4.08], "largest_move_of_a_slab_atom_but_H_ang": 0.08, "bader_charge_e": -0.04, "atoms'_Hirshfeld_moments_muB": [1.7, 2.3], "moment_of_the_cell_muB": 4.0, "highest_filled_and_lowest_empty_level_on_the_mesh_from_the_vacuum_eV": [-4.58, -3.64], "binding_within_the_cluster_lifted_off_and_frozen_eV": 2.49, "binding_of_that_frozen_cluster_to_the_slab_eV": 1.54, "distance_to_its_periodic_image_ang": 11.9, "atoms_from_its_middle_ang": ["Rh 0.42 -0.23 -1.00", "Rh -0.42 0.23 1.00"], "nearest_slab_atoms_ang": ["O 0.85 -0.06 -3.09", "H -1.65 -0.25 -2.22", "H -0.63 1.71 -2.22", "H 1.60 0.57 -3.15", "H 0.45 -3.01 -2.26", "O -1.76 -0.51 -3.15", "H 2.91 -1.89 -2.23", "O 0.07 -2.71 -3.09", "O -0.85 1.93 -3.13"]}}, "states_in_HSE06+D3(BJ)": {"flat": {"moment_of_the_cell_muB": 4.0, "highest_filled_and_lowest_empty_level_on_the_mesh_from_the_vacuum_eV": [-4.25, -2.47]}, "heaped": {"moment_of_the_cell_muB": 4.0, "highest_filled_and_lowest_empty_level_on_the_mesh_from_the_vacuum_eV": [-4.61, -2.71]}, "clean slab": {"band_edges_from_the_vacuum_on_a_3x3_mesh_through_Gamma_eV": [-6.32, -0.63]}, "D3's_part_of_heaped_less_flat_which_can_jump_with_coordination_eV": 0.25}, "lone_adatom": {"binding_against_the_free_atom_eV": {"r²SCAN+rVV10": 1.11, "PBEsol": 1.59, "rev-vdW-DF2": 1.37, "HSE06+D3(BJ)": 1.06}, "in_r²SCAN+rVV10": {"each_atom's_nearest_in_the_slab_ang": ["O 2.09, H 2.30"], "heights_over_the_clean_slab's_highest_atom_but_H_ang": [2.0], "largest_move_of_a_slab_atom_but_H_ang": 0.07, "bader_charge_e": -0.02, "atoms'_Hirshfeld_moments_muB": [1.0], "moment_of_the_cell_muB": 1.0, "highest_filled_and_lowest_empty_level_on_the_mesh_from_the_vacuum_eV": [-3.63, -2.5]}}, "free_atom's_unpaired_electrons": {"r²SCAN+rVV10": 3.0, "PBEsol": 3.0, "rev-vdW-DF2": 3.0, "HSE06+D3(BJ)": 3.0}, "bulk_metal_cohesive_energy_eV": {"r²SCAN+rVV10": 5.79, "PBEsol": 6.67, "rev-vdW-DF2": 6.11}, "clean_slab_in_r²SCAN+rVV10": {"band_edges_from_the_vacuum_on_a_3x3_mesh_through_Gamma_eV": [-5.57, -0.57]}, "notes_on_the_results": {"doubts": ["The lone adatom is only metastable. A separate search found one that stretches or opens a bond of the surface, and is more strongly bound by 0.12 eV in PBEsol (7% of its binding) and 0.44 eV in r²SCAN+rVV10 (28% of its binding)."]}, "run_times": ["relaxations with a learned potential, and not DFT, 5 runs (155 to 156 atoms): 1 to 17 s each on one shared H100.", "search for a cluster's structures on the learned potential PET-MAD-S v1.6.0, 2 runs (155 to 156 atoms): 356 to 947 s each on 8 vCPUs (AMD EPYC).", "search for a cluster's structures on the learned potential PET-OMat-S v1.0.0, 2 runs (155 to 156 atoms): 798 to 2,204 s each on 8 vCPUs (AMD EPYC).", "r²SCAN+rVV10 points of a first look at a cluster, in the DFT code, 7 runs (155 to 156 atoms): 223 to 736 s each on 8 vCPUs (AMD EPYC, Intel Xeon).", "r²SCAN+rVV10 points of a first look at a cluster (first steps chosen on PET-MAD-S v1.6.0, corrected to them), in the DFT code, 7 runs (155 to 156 atoms): 393 to 612 s each on 8 vCPUs (Intel Xeon).", "r²SCAN+rVV10 points of a first look at a cluster (first steps chosen on PET-OMat-S v1.0.0, corrected to them), in the DFT code, 10 runs (155 to 156 atoms): 244 to 661 s each on 8 vCPUs (AMD EPYC, Intel Xeon).", "r²SCAN+rVV10 points that relax a cluster (first steps chosen on PET-OMat-S v1.0.0, corrected to them), in the DFT code, 3 runs (155 to 156 atoms): 157 to 1,428 s each on 8 vCPUs (AMD EPYC, Intel Xeon).", "r²SCAN+rVV10 points that relax a cluster, in the DFT code, 4 runs (155 to 156 atoms): 140 to 679 s each on 8 vCPUs (AMD EPYC, Intel Xeon).", "r²SCAN+rVV10 points that relax a cluster (first steps chosen on PET-MAD-S v1.6.0, corrected to them), in the DFT code, 4 runs (155 to 156 atoms): 75 to 600 s each on 8 vCPUs (AMD EPYC, Intel Xeon).", "r²SCAN+rVV10 points that relax a cluster, with the search for lower states (first steps chosen on PET-MAD-S v1.6.0, corrected to them), in the DFT code, 2 runs (155 to 156 atoms): 1,007 to 1,301 s each on 16 vCPUs (AMD EPYC, Intel Xeon).", "r²SCAN+rVV10 points that relax a cluster, with the search for lower states, in the DFT code, 4 runs (155 to 156 atoms): 999 to 4,267 s each on 16 vCPUs (AMD EPYC, Intel Xeon).", "PBEsol points that relax a cluster, with the search for lower states (first steps chosen on PET-MAD-S v1.6.0, corrected to them), in the DFT code, 2 runs (155 to 156 atoms): 247 to 470 s each on 16 vCPUs (AMD EPYC, Intel Xeon).", "rev-vdW-DF2 points that relax a cluster, with the search for lower states (first steps chosen on PET-MAD-S v1.6.0, corrected to them), in the DFT code, 2 runs (155 to 156 atoms): 474 to 907 s each on 16 vCPUs (Intel Xeon).", "HSE06+D3(BJ) single point of a cluster on its slab, with the search for lower states, in the DFT code, 3 runs (155 to 156 atoms): 62 to 216 s each on one H200.", "r²SCAN+rVV10 single points of a cluster lifted off its slab, with the search for lower states, in the DFT code, 2 runs (2 atoms): 203 to 249 s each on 8 vCPUs (Intel Xeon).", "PBEsol points that relax a cluster, with the search for lower states, in the DFT code (156 atoms): 664 s on 16 vCPUs (Intel Xeon).", "rev-vdW-DF2 points that relax a cluster, with the search for lower states, in the DFT code (156 atoms): 511 s on 16 vCPUs (AMD EPYC).", "r²SCAN+rVV10 relaxation of a clean slab (154 atoms): 156 s on 16 vCPUs (AMD EPYC).", "test of whether clusters break a slab's bonds, on the learned potential PET-MAD-S v1.6.0 (158 atoms): 418 s on 4 vCPUs (AMD EPYC).", "test of whether clusters break a slab's bonds, on the learned potential PET-OMat-S v1.0.0 (158 atoms): 614 s on 4 vCPUs (AMD EPYC).", "drawing of a cluster's random starts, 14 runs (155 to 160 atoms): 2 to 4 s each on 4 vCPUs (AMD EPYC).", "PBEsol relaxation of a clean slab, 2 runs (154 atoms): 37 to 89 s each on 16 vCPUs (AMD EPYC).", "rev-vdW-DF2 relaxation of a clean slab, 2 runs (154 atoms): 47 to 117 s each on 16 vCPUs (AMD EPYC).", "r²SCAN+rVV10 single point of a clean slab, with the search for lower states, in the DFT code (154 atoms): 119 s on 16 vCPUs (AMD EPYC).", "r²SCAN+rVV10 states of a free atom in the DFT code (1 atoms): 56 s on 8 vCPUs (AMD EPYC).", "r²SCAN+rVV10 relaxation of a bulk metal in the DFT code (1 atoms): 12 s on 8 vCPUs (AMD EPYC).", "r²SCAN+rVV10 single point of a clean slab, for its band edges, in the DFT code (154 atoms): 10 s on one H200.", "PBEsol single point of a clean slab, with the search for lower states, in the DFT code (154 atoms): 77 s on 16 vCPUs (AMD EPYC).", "PBEsol states of a free atom in the DFT code (1 atoms): 18 s on 8 vCPUs (AMD EPYC).", "PBEsol relaxation of a bulk metal in the DFT code (1 atoms): 8 s on 8 vCPUs (AMD EPYC).", "rev-vdW-DF2 single point of a clean slab, with the search for lower states, in the DFT code (154 atoms): 87 s on 16 vCPUs (AMD EPYC).", "rev-vdW-DF2 states of a free atom in the DFT code (1 atoms): 38 s on 8 vCPUs (AMD EPYC).", "rev-vdW-DF2 relaxation of a bulk metal in the DFT code (1 atoms): 8 s on 8 vCPUs (AMD EPYC).", "HSE06+D3(BJ) single point of a clean slab, with the search for lower states, in the DFT code (154 atoms): 43 s on one H200.", "HSE06+D3(BJ) states of a free atom in the DFT code (1 atoms): 57 s on 8 vCPUs (AMD EPYC).", "HSE06+D3(BJ) single point of a clean slab, for its band edges, in the DFT code (154 atoms): 13 s on one H100."]}